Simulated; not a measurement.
{"series": "Selective deposition: MoCl₅ [molybdenum pentachloride] on a layer of iPrOH [isopropanol] on each surface", "what_changes": "the surface", "about": "These values are gathered from the members' own records, and the series may have further members that aren't given here. A pair of members is compared in the methods that have both. The methods disagree on it if two put it in opposite orders, each by more than any stated margin, and it's otherwise too close to tell if one is within that margin. Signs are counted likewise. A percentage is null where the mean size is within the margin. Agreement between methods doesn't show that they're right.", "quantities": [{"quantity": "the whole precursor's adsorption energy on the full layer, in eV", "methods_and_checks": ["Plane-wave PAW DFT on slabs in the DFT code. Learned potentials proposed the structures, r²SCAN+rVV10 converged them, and any other method is a single point on those. Energies have no zero-point terms. Each member has the fastest of its searched reactions, by transition-state theory at 250 °C and 10 Pa, so the sort can change along the series. A product can fall back until its by-product leaves, or until a further step uses it up, which is assumed to take a second. An H atom that splits off an arriving molecule on a metal is assumed not to return. The layer is one packing in a small periodic cell, on an ideal slab, and a missing molecule repeats in every cell. A real layer has a range of gaps, and boundaries and dirt, and can spread aside to make room. A co-reactant can also change it, as by hydrolysing a silane's remaining ligands. So these numbers don't say whether a real film grows. No barrier in a layer has been checked against a measurement. Forty cases on layers were searched again, from another seed and with twice the effort. In r²SCAN+rVV10, 76 bound states moved by 0.06 eV on average (5% of the binding), and three were lower by 0.2 to 0.9 eV. 126 reactions' tops moved by 0.15 eV (13% of their mean distance from the gas's level): 12 were lower by 0.2 to 1.3 eV, and 14 higher by 0.2 to 1.0. So the fastest rate at 250 °C moved over a hundredfold on 17 of 75 faces. Both searches share their potentials and their rules for sites, and can miss the same path. These are calculated steps on ideal slabs, and no forecast of whether or where a film grows, even where the methods agree. A rule that we built on such steps called 22 of 50 published cases of selective deposition rightly (44%), where always saying “no selectivity” gets 25."], "members": [{"member": "amorphous Al₂O₃ with 7.2 OH per nm²", "r²SCAN+rVV10": -0.42, "rev-vdW-DF2": -0.37, "optB88-vdW": -0.56, "HSE06-D3(BJ)": -0.5}, {"member": "bare Mo(110)", "r²SCAN+rVV10": -4.96, "rev-vdW-DF2": -4.37, "optB88-vdW": -4.27}, {"member": "bare W(110)", "r²SCAN+rVV10": -4.99, "rev-vdW-DF2": -4.23, "optB88-vdW": -4.17}]}, {"quantity": "the energy of the fastest reaction's top on the full layer, from the reactants, in eV", "methods_and_checks": ["Plane-wave PAW DFT on slabs in the DFT code. Learned potentials proposed the structures, r²SCAN+rVV10 converged them, and any other method is a single point on those. Energies have no zero-point terms. Each member has the fastest of its searched reactions, by transition-state theory at 250 °C and 10 Pa, so the sort can change along the series. A product can fall back until its by-product leaves, or until a further step uses it up, which is assumed to take a second. An H atom that splits off an arriving molecule on a metal is assumed not to return. The layer is one packing in a small periodic cell, on an ideal slab, and a missing molecule repeats in every cell. A real layer has a range of gaps, and boundaries and dirt, and can spread aside to make room. A co-reactant can also change it, as by hydrolysing a silane's remaining ligands. So these numbers don't say whether a real film grows. No barrier in a layer has been checked against a measurement. Forty cases on layers were searched again, from another seed and with twice the effort. In r²SCAN+rVV10, 76 bound states moved by 0.06 eV on average (5% of the binding), and three were lower by 0.2 to 0.9 eV. 126 reactions' tops moved by 0.15 eV (13% of their mean distance from the gas's level): 12 were lower by 0.2 to 1.3 eV, and 14 higher by 0.2 to 1.0. So the fastest rate at 250 °C moved over a hundredfold on 17 of 75 faces. Both searches share their potentials and their rules for sites, and can miss the same path. These are calculated steps on ideal slabs, and no forecast of whether or where a film grows, even where the methods agree. A rule that we built on such steps called 22 of 50 published cases of selective deposition rightly (44%), where always saying “no selectivity” gets 25."], "members": [{"member": "amorphous Al₂O₃ with 7.2 OH per nm²", "note": "[C₃H₇O]* + MoCl₅ → Cl* + [C₃H₇O]MoCl₄, where the inhibitor's group is in square brackets. Its top is a constrained structure, and no saddle. The path was still rising at its top, so the true one may be higher, unless that rise was only the springs' strain.", "r²SCAN+rVV10": 0.08, "rev-vdW-DF2": 0.31, "optB88-vdW": 0.01, "HSE06-D3(BJ)": 0.13}, {"member": "bare Mo(110)", "note": "MoCl₅ → MoCl₄* + Cl*. Somewhere on its path inhibitors have moved across the face, with no barrier calculated for that. Somewhere on its path other bonds changed too, or an inhibitor was pushed up.", "r²SCAN+rVV10": -5.04, "rev-vdW-DF2": -4.44, "optB88-vdW": -4.36}, {"member": "bare W(110)", "note": "No further reaction was searched, since in the learned potential the precursor reacts freely with the face itself. The products of scission of its Mo–Cl bond didn't keep their bonds as DFT relaxed them."}]}, {"quantity": "the whole precursor's adsorption energy on the layer with one molecule missing, in eV", "methods_and_checks": ["Plane-wave PAW DFT on slabs in the DFT code. Learned potentials proposed the structures, r²SCAN+rVV10 converged them, and any other method is a single point on those. Energies have no zero-point terms. Each member has the fastest of its searched reactions, by transition-state theory at 250 °C and 10 Pa, so the sort can change along the series. A product can fall back until its by-product leaves, or until a further step uses it up, which is assumed to take a second. An H atom that splits off an arriving molecule on a metal is assumed not to return. The layer is one packing in a small periodic cell, on an ideal slab, and a missing molecule repeats in every cell. A real layer has a range of gaps, and boundaries and dirt, and can spread aside to make room. A co-reactant can also change it, as by hydrolysing a silane's remaining ligands. So these numbers don't say whether a real film grows. No barrier in a layer has been checked against a measurement. Forty cases on layers were searched again, from another seed and with twice the effort. In r²SCAN+rVV10, 76 bound states moved by 0.06 eV on average (5% of the binding), and three were lower by 0.2 to 0.9 eV. 126 reactions' tops moved by 0.15 eV (13% of their mean distance from the gas's level): 12 were lower by 0.2 to 1.3 eV, and 14 higher by 0.2 to 1.0. So the fastest rate at 250 °C moved over a hundredfold on 17 of 75 faces. Both searches share their potentials and their rules for sites, and can miss the same path. These are calculated steps on ideal slabs, and no forecast of whether or where a film grows, even where the methods agree. A rule that we built on such steps called 22 of 50 published cases of selective deposition rightly (44%), where always saying “no selectivity” gets 25."], "members": [{"member": "amorphous Al₂O₃ with 7.2 OH per nm²", "r²SCAN+rVV10": -1.01, "rev-vdW-DF2": -0.79, "optB88-vdW": -1.11, "HSE06-D3(BJ)": -1.01}, {"member": "bare Mo(110)", "r²SCAN+rVV10": -5.46, "rev-vdW-DF2": -4.98, "optB88-vdW": -4.92}, {"member": "bare W(110)", "r²SCAN+rVV10": -5.28, "rev-vdW-DF2": -4.62, "optB88-vdW": -4.55}]}, {"quantity": "the energy of the fastest reaction's top on the layer with one molecule missing, from the reactants, in eV", "methods_and_checks": ["Plane-wave PAW DFT on slabs in the DFT code. Learned potentials proposed the structures, r²SCAN+rVV10 converged them, and any other method is a single point on those. Energies have no zero-point terms. Each member has the fastest of its searched reactions, by transition-state theory at 250 °C and 10 Pa, so the sort can change along the series. A product can fall back until its by-product leaves, or until a further step uses it up, which is assumed to take a second. An H atom that splits off an arriving molecule on a metal is assumed not to return. The layer is one packing in a small periodic cell, on an ideal slab, and a missing molecule repeats in every cell. A real layer has a range of gaps, and boundaries and dirt, and can spread aside to make room. A co-reactant can also change it, as by hydrolysing a silane's remaining ligands. So these numbers don't say whether a real film grows. No barrier in a layer has been checked against a measurement. Forty cases on layers were searched again, from another seed and with twice the effort. In r²SCAN+rVV10, 76 bound states moved by 0.06 eV on average (5% of the binding), and three were lower by 0.2 to 0.9 eV. 126 reactions' tops moved by 0.15 eV (13% of their mean distance from the gas's level): 12 were lower by 0.2 to 1.3 eV, and 14 higher by 0.2 to 1.0. So the fastest rate at 250 °C moved over a hundredfold on 17 of 75 faces. Both searches share their potentials and their rules for sites, and can miss the same path. These are calculated steps on ideal slabs, and no forecast of whether or where a film grows, even where the methods agree. A rule that we built on such steps called 22 of 50 published cases of selective deposition rightly (44%), where always saying “no selectivity” gets 25."], "members": [{"member": "amorphous Al₂O₃ with 7.2 OH per nm²", "note": "[C₃H₇O]* + MoCl₅ → Cl* + [C₃H₇O]MoCl₄, where the inhibitor's group is in square brackets. Somewhere on its path other bonds changed too, or an inhibitor was pushed up.", "r²SCAN+rVV10": -0.87, "rev-vdW-DF2": -0.68, "optB88-vdW": -0.95, "HSE06-D3(BJ)": -0.97}, {"member": "bare Mo(110)", "note": "MoCl₅ → its products* (Mo–Cl parted). It's taken to have no barrier, which DFT didn't test. Somewhere on its path inhibitors have moved across the face, with no barrier calculated for that."}, {"member": "bare W(110)", "note": "MoCl₅ → MoCl₄* + Cl*, where the product has changes beyond this equation (1 more Cl parted from the Mo). Its top is a constrained structure, and no saddle. Somewhere on its path inhibitors have moved across the face, with no barrier calculated for that. Somewhere on its path other bonds changed too, or an inhibitor was pushed up.", "r²SCAN+rVV10": -5.75, "rev-vdW-DF2": -5.2, "optB88-vdW": -5.17}], "agreement": {"margin": 0.1, "all methods": {"on_each_member's_sign": {"agree": 2, "disagree": 0}, "on_each_pair's_order": {"agree": 1, "disagree": 0}}, "rev-vdW-DF2 against r²SCAN+rVV10": {"on_each_member's_sign": {"agree": 2, "disagree": 0}, "on_each_pair's_order": {"agree": 1, "disagree": 0}, "mean_difference": 0.37, "mean_absolute_difference_as_percent_of_the_mean_size": 11.2, "mean_absolute_difference_in_changes_between_members_as_percent_of_their_mean_size": 7.4}, "optB88-vdW against r²SCAN+rVV10": {"on_each_member's_sign": {"agree": 2, "disagree": 0}, "on_each_pair's_order": {"agree": 1, "disagree": 0}, "mean_difference": 0.25, "mean_absolute_difference_as_percent_of_the_mean_size": 10.0, "mean_absolute_difference_in_changes_between_members_as_percent_of_their_mean_size": 13.5}}}]}